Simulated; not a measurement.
{"series": "Adsorption of compounds of Ta on fluorinated monoclinic HfO₂(-111), with 18.3 F per nm²", "what_changes": "the ligands", "about": "These values are gathered from the members' own records, and the series may have further members that aren't given here. A pair of members is compared in the methods that have both. The methods disagree on it if two put it in opposite orders, each by more than any stated margin, and it's otherwise too close to tell if one is within that margin. Signs are counted likewise. A percentage is null where the mean size is within the margin. Agreement between methods doesn't show that they're right.", "quantities": [{"quantity": "adsorption energy, in eV", "methods_and_checks": ["Plane-wave PAW DFT, with one adsorbate in a periodic slab's cell. A learned potential proposed the poses, r²SCAN+rVV10 relaxed the best, and the other functionals took its lowest structure, which they relaxed again on metals and left as it was elsewhere, so another form may be lower in them. Each value is for the lowest structure found in which the adsorbate stays whole, counted from the clean slab and the free adsorbate, and is negative for binding. A member that reacted in every start, or in effect in its lowest structure, is missing. Reactions weren't searched for and no barrier was calculated, so a member with no remark on a lower product may be only metastable too. Members can also differ in their cell, as each one's coverage shows, and unlike surfaces in their slab's thickness and in how fully they're ended."], "members": [{"member": "TaF5", "note": "0.8 per nm²; Ta bonded to the surface's F at 1.98 Å, with 3 Hf–F bonds of the slab opened; counted from a metastable form of the clean slab; counted from the monomer, though its vapour can be largely dimers; its class is unchecked against measurements", "r²SCAN+rVV10": -1.56, "rev-vdW-DF2": -0.99, "RPBE-D3": -0.37, "HSE06-D3": -1.41, "ωB97M-V": -1.67}, {"member": "TaCl5", "note": "0.8 per nm²; Cl bonded to the surface's Hf at 2.46 Å, with 1 Ta–Cl bond much stretched, with 2 Hf–O and 3 Hf–F bonds of the slab opened; counted from a metastable form of the clean slab; its class is unchecked against measurements; its own record has a doubt", "r²SCAN+rVV10": -1.2, "rev-vdW-DF2": -1.01, "RPBE-D3": -1.05, "HSE06-D3": -1.39, "ωB97M-V": -1.36}, {"member": "Ta(NMe2)5", "note": "0.8 per nm²; N bonded to the surface's Hf at 2.28 Å, with 2 Hf–O and 5 Hf–F bonds of the slab opened; counted from a metastable form of the clean slab; its class is unchecked against measurements", "r²SCAN+rVV10": -1.9, "rev-vdW-DF2": -1.84, "RPBE-D3": -2.23, "HSE06-D3": -2.24, "ωB97M-V": -2.0}, {"member": "Ta(NtBu)(NEt2)3", "note": "0.6 per nm²; N bonded to the surface's Hf at 2.14 Å, with 3 Hf–O and 3 Hf–F bonds of the slab opened; counted from a metastable form of the clean slab; its class is unchecked against measurements", "r²SCAN+rVV10": -1.71, "rev-vdW-DF2": -1.53, "RPBE-D3": -1.92, "HSE06-D3": -1.96, "ωB97M-V": -1.72}], "agreement": {"margin": 0.05, "all methods": {"on_each_member's_sign": {"agree": 4, "disagree": 0}, "on_each_pair's_order": {"agree": 4, "disagree": 1, "too_close_to_tell": 1}}, "rev-vdW-DF2 against r²SCAN+rVV10": {"on_each_member's_sign": {"agree": 4, "disagree": 0}, "on_each_pair's_order": {"agree": 5, "disagree": 0, "too_close_to_tell": 1}, "mean_difference": 0.25, "mean_absolute_difference_as_percent_of_the_mean_size": 15.7, "mean_absolute_difference_in_changes_between_members_as_percent_of_their_mean_size": 68.4}, "RPBE-D3 against r²SCAN+rVV10": {"on_each_member's_sign": {"agree": 4, "disagree": 0}, "on_each_pair's_order": {"agree": 5, "disagree": 1}, "mean_difference": 0.2, "mean_absolute_difference_as_percent_of_the_mean_size": 29.5, "mean_absolute_difference_in_changes_between_members_as_percent_of_their_mean_size": 218.7}, "HSE06-D3 against r²SCAN+rVV10": {"on_each_member's_sign": {"agree": 4, "disagree": 0}, "on_each_pair's_order": {"agree": 5, "disagree": 0, "too_close_to_tell": 1}, "mean_difference": -0.158, "mean_absolute_difference_as_percent_of_the_mean_size": 14.6, "mean_absolute_difference_in_changes_between_members_as_percent_of_their_mean_size": 68.0}, "ωB97M-V against r²SCAN+rVV10": {"on_each_member's_sign": {"agree": 4, "disagree": 0}, "on_each_pair's_order": {"agree": 5, "disagree": 0, "too_close_to_tell": 1}, "mean_difference": -0.095, "mean_absolute_difference_as_percent_of_the_mean_size": 6.0, "mean_absolute_difference_in_changes_between_members_as_percent_of_their_mean_size": 20.4}}}]}